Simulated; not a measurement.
{"formula": "CaY15O24", "space_group": "C2", "property": "Bader charges", "method": {"name": "r²SCAN, with Bader's analysis of the density", "program": "our DFT code", "known_error": "In our tests on over 100 crystals, our DFT code's and VASP's mean charges of an element differed by 0.01 e in the median, and by about 0.3 e at most, in perchlorates, where our DFT code's match a calculation with all the electrons."}, "notes": ["A Bader charge is not an oxidation state: in a salt it's usually smaller, and in an alloy it also counts how the atoms share the space.", "Our own script averages the atoms' charges, and gives any maximum of the density on a bond between two like atoms of a non-metal or metalloid to those atoms.", "Electrons between the atoms, as in an electride, count as an atom's unless the density has a maximum there.", "The remaining notes are on the crystal's structure and ground state.", "Without a U, r²SCAN can turn an insulating oxide or halide with moments into a metal.", "r²SCAN can give a metal moments that are too large, or that the real one lacks, and can choose the wrong order."], "caution": "The crystal's structure or ground state is in some doubt; see the notes after the results.", "structure": {"cell": {"a": 15.032, "b": 10.62, "c": 10.628, "beta": 135.02}, "sites": [["Ca", "2a", 0, 0.0014, 0], ["Y", "2a", 0, 0.4991, 0], ["Y", "2b", 0, 0.0642, 0.5], ["Y", "2b", 0, 0.5643, 0.5], ["Y", "4c", -0.0002, 0.7824, 0.2485], ["Y", "4c", 0.0007, 0.2814, 0.2502], ["Y", "4c", 0.2173, 0.0322, 0.4665], ["Y", "4c", 0.2175, 0.531, 0.9674], ["Y", "4c", 0.249, 0.7827, 0.2156], ["Y", "4c", 0.2503, 0.2816, 0.2827], ["O", "4c", 0.0975, 0.4116, 0.7068], ["O", "4c", 0.0983, 0.6511, 0.9894], ["O", "4c", 0.098, 0.9118, 0.489], ["O", "4c", 0.1023, 0.155, 0.2151], ["O", "4c", 0.1291, 0.6404, 0.4777], ["O", "4c", 0.1298, 0.141, 0.7816], ["O", "4c", 0.1299, 0.4236, 0.2813], ["O", "4c", 0.1337, 0.918, 0.9766], ["O", "4c", 0.14, 0.1829, 0.5215], ["O", "4c", 0.14, 0.3796, 0.0203], ["O", "4c", 0.1407, 0.6827, 0.7605], ["O", "4c", 0.1458, 0.8769, 0.2693]], "relaxed_in": "r²SCAN", "starting_structure": "a guess, made by putting other elements into another crystal's structure, and relaxing or resizing it with learned potentials"}, "values": {"mean_charges_e": {"Ca": 1.57, "Y": 2.21, "O": -1.45}, "mean_basin_volumes_Å3": {"Ca": 12.0, "Y": 12.9, "O": 16.4}}, "ground_state": {"method": "r²SCAN", "program": "our DFT code", "energy_above_hull_meV_per_atom": 31, "magnetic_order": "ferromagnetic", "kind_of_order_is_decided_in_this_method": false}, "notes_on_the_results": {"notes": ["The remaining notes are on the crystal's structure and ground state.", "The magnetic order is undecided, since no order with opposed spins was tried.", "The ground state's Fermi level lies less than 0.1 eV below a gap of about 4.6 eV, with 1 hole between them for every 40 atoms. A functional without exact exchange, or a high symmetry, can spread out a carrier that the real crystal traps."]}, "run_times": {"this_property": ["Our DFT code, r²SCAN single point with Bader charges (40 atoms, 180 k-points, spin-polarised): 6.1 min on 16 vCPUs (AMD EPYC)."]}}